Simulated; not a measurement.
{"formula": "K2MnAuS4", "space_group": "Fddd", "property": "band gap", "method": {"name": "HSE06, without phonons or spin–orbit coupling", "program": "dft", "known_error": "In our tests on 44 magnetic insulators of 3d metals, HSE06 missed the measured gap, mostly an edge of absorption, by 0.7 eV on average, and was usually too wide."}, "notes": ["The least direct gap is taken within one spin.", "HSE06's band edges were sought on its k-mesh, at points where the ground state's bands lie at or near their edges, and where its own levels pointed to a narrower gap. So a place that symmetry doesn't fix is usually taken from those bands, and is only rough.", "HSE06 can hold up moments and open a false gap in a compound that is really a metal, as many with one d electron or a mixed valence are.", "HSE06 with spin–orbit coupling isn't set up here for magnets.", "Spin–orbit coupling, which is left out, may change this gap.", "Coordinates of k are in the reciprocal axes of the conventional cell.", "The remaining notes are on the crystal's structure and ground state.", "r²SCAN+rVV10 can give a metal moments that are too large, or that the real one lacks, and can choose the wrong order."], "caution": "The crystal's structure or ground state is in some doubt; see the notes after the results.", "values": {"band_gap_eV": 0.07, "gap_type": "indirect", "valence_top_at": "near k = (0.47, 0.07, 0.11)", "conduction_bottom_at": "Γ", "least_direct_gap_eV": 0.18, "least_direct_gap_at": "near k = (0.4, 0, 0)", "band_gap_with_spin_orbit_eV": null}, "structure": {"origin_choice": 2, "cell": {"a": 5.714, "b": 12.601, "c": 22.022}, "sites": [["K", "16g", 0.125, 0.125, 0.3052], ["Au", "8a", 0.125, 0.125, 0.125], ["Mn", "8b", 0.125, 0.125, 0.625], ["S", "32h", 0.0843, 0.2746, 0.8171]], "relaxed_in": "r²SCAN+rVV10", "starting_structure": "a guess, made by putting other elements into a known structure and scaling its cell"}, "ground_state": {"method": "r²SCAN+rVV10", "program": "dft", "energy_above_hull_meV_per_atom": 166, "band_gap_eV": 0.0, "band_gap_with_spin_orbit_eV": 0.0, "magnetic_order": "ferromagnetic", "kind_of_order_is_decided_in_this_method": false}, "notes_on_the_results": {"notes": ["Both edges belong to the majority spin.", "The remaining notes are on the crystal's structure and ground state.", "The magnetic order is undecided, since the lowest states are too close to rank with confidence.", "The gap depends on the order: in r²SCAN+rVV10 and on the same k-points, another state, with opposed spins and no net moment, has a gap of 0.23 eV.", "The ground state's bands, in r²SCAN+rVV10, touch or overlap only slightly, and that functional can close a real gap."]}, "run_times": {"this_property": ["HSE06 single point with band energies, 2 runs (16 atoms, 75 k-points, spin-polarised): 1.9 min (bands at 5 k-points) and 1.9 min (bands at 8 k-points) on 32 vCPUs (Intel Xeon).", "PBEsol+U single point, 2 runs (16 atoms, 12 k-points, spin-polarised): 12 to 14 s each on 4 vCPUs (Intel Xeon).", "PBEsol+U search for the lowest filling of the orbitals (16 atoms, 12 k-points, spin-polarised, light settings): 16 s on 4 vCPUs (Intel Xeon).", "HSE06 single point (16 atoms, 75 k-points, spin-polarised): 75 s on 32 vCPUs (Intel Xeon).", "Together these used 2.7 vCPU-hours."]}}